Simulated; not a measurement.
{"property": "energy of slip along a plane", "host": "NiAl", "host_structure": "B2", "slip": "slip by 1/2[1 -1 1] on (1 1 0)", "condition": "+2% of biaxial strain", "series": ["The slip by 1/2[1 -1 1] on (1 1 0) in B2 NiAl, by biaxial strain"], "definition": "It's the generalised stacking-fault energy: the excess over the perfect crystal, for each unit of area, as the crystal above a plane slips on that below. Its highest value is the unstable fault energy, and isn't a dislocation's Peierls barrier. On the straight path the atoms and the cell relax only along the normal. On the free path they also relax sideways, at right angles to the vector. No atom relaxes along the vector, and the plane keeps its smallest cell, so a lower route may exist. The strain lies in the fault's plane, and the crystal is free along the normal.", "method": "r²SCAN, with plane waves and PAW, in a leaning periodic cell of 22 atoms with no vacuum, and one slip plane in its 22 Å. The learned potential PET-MAD mapped 99 shifts, up to 0.9 Å to either side of the straight path, in the unstrained neutral crystal. Its lowest route gave the free path's starts. The plane waves faded out smoothly about a cutoff of 480 eV, with Gaussian smearing of 0.2 eV, and energies are taken to zero width. It was relaxed on 11×8×2 k-points, and its energy is on 19×14×2. The DFT code's search for lower electronic states ran on each final structure, and included magnetic ones. PBEsol, RPBE and LDA repeated the highest points and the end as single points on r²SCAN's structures, at 360, 360 and 360 eV. The structures were scaled by 0.999 for PBEsol, 1.018 for RPBE and 0.989 for LDA, which brings the pure host to that functional's own volume. There is no spin–orbit coupling, and no vibration or temperature. Neighbours are listed out to 3.03 Å, or to 1.22 times the nearest one's distance if that is more.", "known_errors": "The energy of slip hasn't been checked against measurements. Cells half as long again moved six curves' tops by 0.3% on average. A search on a wider grid, with about four times the points, found no lower unbroken path for any of 20 curves drawn at random. The effect of strain or of carriers hasn't been checked against measurements.", "geometry_r2SCAN": {"vector_in_the_printed_cells_ang": [-1.461, -2.066, 0.0], "its_length_ang": 2.53, "gap_between_the_atomic_planes_ang": 2.0}, "straight_path": {"highest_energy_mJ_per_m2": {"r2SCAN": 930, "PBEsol": 881, "RPBE": 768, "LDA": 923}, "agreement": "The methods agree on the sign. They span 162, or 19% of their mean size.", "its_share_of_the_vector": 0.6, "steepest_slope_r2SCAN_GPa": 10.19, "curve_r2SCAN": {"share_of_the_vector": [0.1, 0.2, 0.3, 0.4, 0.5, 0.6, 0.7, 0.8, 0.9, 1.0], "energy_mJ_per_m2": [100, 332, 582, 779, 889, 930, 914, 872, 831, 815], "restoring_stress_GPa": [7.32, 10.17, 9.17, 6.16, 2.83, 0.29, -1.38, -1.84, -1.27, 0.0], "expansion_along_the_normal_ang": [0.02, 0.06, 0.11, 0.14, 0.17, 0.17, 0.16, 0.15, 0.14, 0.13], "shortest_distance_across_the_plane_ang": ["Al–Ni 2.42", "Ni–Al 2.42", "Ni–Al 2.45", "Ni–Al 2.50", "Ni–Ni 2.50", "Ni–Ni 2.47", "Ni–Ni 2.46", "Ni–Ni 2.46", "Ni–Ni 2.49", "Ni–Ni 2.55"]}, "at_the_highest_point_r2SCAN": {"on_the_coarser_mesh_mJ_per_m2": 932, "nearest_inequivalent_atoms": [{"element": "Ni", "height_ang": -3.06, "neighbours_ang": "2 Al at 2.437, 2 Al at 2.478, 4 Al at 2.530, 2 Ni at 2.866, 2 Ni at 2.882, 2 Ni at 2.921"}, {"element": "Al", "height_ang": -3.04, "neighbours_ang": "2 Ni at 2.472, 2 Ni at 2.478, 4 Ni at 2.530, 2 Al at 2.831, 2 Al at 2.887, 2 Al at 2.921"}, {"element": "Al", "height_ang": -1.11, "neighbours_ang": "2 Ni at 2.437, 4 Ni at 2.530, 1 Al at 2.575, 1 Ni at 2.607, 2 Al at 2.831, 2 Al at 2.921"}, {"element": "Ni", "height_ang": -1.05, "neighbours_ang": "2 Al at 2.472, 1 Ni at 2.472, 4 Al at 2.530, 1 Al at 2.607, 2 Ni at 2.882, 2 Ni at 2.921"}, {"element": "Ni", "height_ang": 1.11, "neighbours_ang": "2 Al at 2.472, 1 Ni at 2.472, 4 Al at 2.530, 1 Al at 2.607, 2 Ni at 2.882, 2 Ni at 2.921"}, {"element": "Al", "height_ang": 1.17, "neighbours_ang": "2 Ni at 2.437, 4 Ni at 2.530, 1 Al at 2.575, 1 Ni at 2.607, 2 Al at 2.831, 2 Al at 2.921"}], "cell_ang": [[2.921, 0.0, 0.0], [0.0, 4.131, 0.0], [-0.876, 0.826, 22.167]], "atoms_ang": ["Ni 0.000 2.066 0.906", "Al 1.461 4.131 0.905", "Ni 0.000 4.131 2.901", "Al 1.461 2.066 2.908", "Ni 0.000 2.066 4.914", "Al 1.461 4.131 4.899", "Ni 0.000 4.131 6.901", "Al 1.461 2.066 6.916", "Ni 0.000 2.066 8.911", "Al 1.461 4.131 8.852", "Ni 2.045 2.892 11.069", "Al 0.584 0.826 11.128", "Ni 2.045 0.826 13.079", "Al 0.584 2.892 13.064", "Ni 2.045 2.892 15.066", "Al 0.584 0.826 15.081", "Ni 2.045 0.826 17.079", "Al 0.584 2.892 17.072", "Ni 2.045 2.892 19.074", "Al 0.584 0.826 19.075", "Ni 2.045 0.826 21.073", "Al 0.584 2.892 21.073"]}}, "free_path": {"highest_energy_mJ_per_m2": {"r2SCAN": 815, "PBEsol": 801, "RPBE": 708, "LDA": 854}, "agreement": "The methods agree on the sign. They span 146, or 18% of their mean size.", "its_share_of_the_vector": 1.0, "remark": "The free path is highest at its end, so no barrier holds the fault there. Before that it peaks near 0.5 of the vector, at about 784 mJ/m² in r²SCAN, and dips.", "curve_r2SCAN": {"share_of_the_vector": [0.1, 0.2, 0.3, 0.4, 0.5, 0.6, 0.7, 0.8, 0.9, 1.0], "energy_mJ_per_m2": [80.2, 300, 571, 761, 784, 672, 553, 570, 722, 815], "restoring_stress_GPa": [6.17, 10.58, 9.97, 4.52, -2.24, -5.66, -2.73, 4.12, 6.31, 0.04], "expansion_along_the_normal_ang": [0.01, 0.05, 0.1, 0.14, 0.15, 0.13, 0.1, 0.09, 0.11, 0.13], "move_to_the_side_ang": [0.1, 0.13, 0.07, -0.07, -0.23, -0.39, -0.47, -0.43, -0.26, 0.0], "shortest_distance_across_the_plane_ang": ["Al–Ni 2.46", "Al–Ni 2.47", "Al–Ni 2.47", "Al–Ni 2.46", "Al–Ni 2.43", "Al–Ni 2.42", "Al–Ni 2.45", "Al–Ni 2.55", "Ni–Ni 2.52", "Ni–Ni 2.55"]}, "at_the_highest_point_r2SCAN": {"on_the_coarser_mesh_mJ_per_m2": 819, "nearest_inequivalent_atoms": [{"element": "Ni", "height_ang": -3.05, "neighbours_ang": "2 Al at 2.446, 2 Al at 2.466, 4 Al at 2.530, 2 Ni at 2.852, 2 Ni at 2.904, 2 Ni at 2.921", "bader_charge_e": -1.92}, {"element": "Al", "height_ang": -3.0, "neighbours_ang": "2 Ni at 2.474, 2 Ni at 2.485, 4 Ni at 2.530, 2 Al at 2.819, 2 Al at 2.896, 2 Al at 2.921", "bader_charge_e": 1.87}, {"element": "Al", "height_ang": -1.08, "neighbours_ang": "2 Ni at 2.446, 4 Ni at 2.531, 2 Al at 2.684, 2 Al at 2.819, 2 Al at 2.921, 2 Ni at 2.995", "bader_charge_e": 1.45}, {"element": "Ni", "height_ang": -1.01, "neighbours_ang": "2 Al at 2.474, 4 Al at 2.531, 2 Ni at 2.550, 2 Ni at 2.904, 2 Ni at 2.921, 2 Al at 2.999", "bader_charge_e": -1.43}, {"element": "Ni", "height_ang": 1.08, "neighbours_ang": "2 Al at 2.476, 4 Al at 2.531, 2 Ni at 2.550, 2 Ni at 2.907, 2 Ni at 2.921, 2 Al at 2.995", "bader_charge_e": -1.42}, {"element": "Al", "height_ang": 1.17, "neighbours_ang": "2 Ni at 2.446, 4 Ni at 2.531, 2 Al at 2.684, 2 Al at 2.817, 2 Al at 2.921, 2 Ni at 2.999", "bader_charge_e": 1.44}], "cell_ang": [[2.921, 0.0, 0.0], [0.0, 4.131, 0.0], [-1.463, 0.002, 22.127]], "atoms_ang": ["Ni 0.002 2.064 0.928", "Al 1.463 -0.002 0.928", "Ni 0.002 -0.001 2.925", "Al 1.463 2.064 2.930", "Ni 0.002 2.064 4.939", "Al 1.462 -0.001 4.919", "Ni 0.002 -0.001 6.906", "Al 1.462 2.065 6.950", "Ni 0.001 2.065 8.946", "Al 1.462 -0.001 8.868", "Ni 1.461 2.065 11.037", "Al 0.001 -0.001 11.120", "Ni 1.461 -0.001 13.082", "Al 0.000 2.065 13.036", "Ni 1.461 2.065 15.047", "Al 0.000 0.000 15.067", "Ni 1.461 0.000 17.061", "Al 0.000 2.065 17.056", "Ni 1.461 2.066 19.058", "Al 0.000 0.000 19.058", "Ni 1.460 0.000 21.057", "Al 0.000 2.066 21.057"]}}, "energy_at_the_straight_path's_end_mJ_per_m2": {"r2SCAN": 815, "PBEsol": 802, "RPBE": 710, "LDA": 856}, "perfect_crystal_r2SCAN": {"space_group": "Pm-3m (221)", "unstrained_cell_to_which_the_indices_refer": {"a_ang": 2.864, "b_ang": 2.864, "c_ang": 2.864, "alpha": 90.0, "beta": 90.0, "gamma": 90.0}, "bulk_modulus_at_fixed_shape_and_sites_GPa": 176, "stress_xx_yy_zz_GPa_tension_positive": [5.1, 7.9, 0.0], "atoms": [{"element": "Ni", "neighbours_ang": "4 Al at 2.476, 4 Al at 2.530, 4 Ni at 2.875, 2 Ni at 2.921", "bader_charge_e": -1.85}, {"element": "Al", "neighbours_ang": "4 Ni at 2.476, 4 Ni at 2.530, 4 Al at 2.875, 2 Al at 2.921", "bader_charge_e": 1.85}]}, "run_times": ["r²SCAN relaxation of the perfect crystal, in the DFT code (2 atoms): 16 s on 8 vCPUs (AMD EPYC).", "a search of paths of slip on the learned potential PET-MAD (12 atoms): 21 s on 16 vCPUs (AMD EPYC).", "r²SCAN single points of the perfect crystal, in the DFT code (22 atoms): 366 s on 8 vCPUs (AMD EPYC).", "r²SCAN relaxations and single points along a slip, in the DFT code, 3 runs (22 atoms): 449 to 5,736 s each on 16 vCPUs (AMD EPYC, AMD EPYC 9755, Intel Xeon 6975P-C).", "PBEsol search for the perfect crystal's volume, in the DFT code (2 atoms): 5 s on 8 vCPUs (AMD EPYC).", "PBEsol single points on r²SCAN's structures, in the DFT code (22 atoms): 250 s on 16 vCPUs (AMD EPYC).", "RPBE search for the perfect crystal's volume, in the DFT code (2 atoms): 7 s on 8 vCPUs (AMD EPYC).", "RPBE single points on r²SCAN's structures, in the DFT code (22 atoms): 229 s on 16 vCPUs (AMD EPYC).", "LDA search for the perfect crystal's volume, in the DFT code (2 atoms): 6 s on 8 vCPUs (AMD EPYC).", "LDA single points on r²SCAN's structures, in the DFT code (22 atoms): 290 s on 16 vCPUs (Intel Xeon 6975P-C)."]}